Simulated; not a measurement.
{"material": "Fm-3m Ca(100) on Pnma Ba₃GeO(010)", "family": "metals on semiconductors and insulators", "design": {"substrate": "Ba3GeO", "film": "Ca", "fit": 1}, "method": "One abrupt interface between two stoichiometric slabs in vacuum, at 0 K, with the film strained to the substrate. Indices are on the axes of each space group's standard setting. Each crystal was relaxed beforehand in r²SCAN+rVV10 in VASP. The learned potential PET-MAD ranked its faces and endings, and with D3 chose the arrangement, and but for magnetic metals and some other magnets set the film's thinning and inner displacements and each slab's far face, which DFT holds as they are. r²SCAN+rVV10 in our DFT code (PAW, 480 eV, dipole correction) relaxed up to 6 Å on each side of the interface, and the same atoms of each slab alone, for up to three pairs of endings. The values are those of the pair with the highest work of separation less the cost of its two cuts, which is the potential's less what the bare slabs gain in DFT. Band edges are those of the unstrained bulk crystals in HSE06, plus any spin–orbit shift from r²SCAN in VASP, lined up by the atoms' potentials in each slab's middle, and followed to the interface along any field there.", "check_against_measurements": {"summary": "The barriers were compared with published measurements on 249 pairs, whatever face was measured and with a pair's two barriers related by its measured gap, and were 0.45 eV off for electrons and 0.53 for holes (root mean square), with the largest misses on wide gaps. Their differences between two substrates under one metal beat predicting none, though for electrons only narrowly without the gaps of over 5 eV, but those between two metals on one substrate didn't: they were 0.44 eV off against 0.38, though 70% of those measured at 0.2 eV or more had the right sign. The works were compared with those of 62 pairs, mostly from liquid drops on ceramics or glass and then raised by 28% (the median by which the solid metals' calculated surface energies exceed their liquids' measured surface tensions), and were 0.76 J/m² too high on average, most of all on nitrides, SiC and diamond, and their differences were worse than predicting none (1.04 against 0.54 J/m²). The dipole is unchecked. Where two metals' barriers were calculated to differ by 0.65 eV or more, the measured difference was typically a third of that, so a ranking of metals is the calculation's, and may not hold in real contacts. The 25 electron barriers that were calculated at 0.6 eV or less, with 1.5 eV or more for holes, were 0.5 eV too low on average. About a fifth of the library was added after this comparison: most of its magnets, ordered alloys and semimetals, every crystal of over 24 atoms, and those with Pr, Nd or a noble gas. Eleven electron barriers with those metals, seven of them Cr's, were then 0.77 eV off, or 0.43 without Cr on BN, which was 2.2 eV too low. Three more were stopped unfinished.", "properties": {"electron barrier": {"bar": "missed, with an error in a change of substrate of 0.63 eV, against a bar of 0.40 and 1.31 for predicting no change", "least_change_taken_as_resolved": "0.65 eV"}, "hole barrier": {"bar": "missed, with an error in a change of substrate of 0.80 eV, against a bar of 0.40 and 1.71 for predicting no change", "least_change_taken_as_resolved": "0.8 eV"}}, "failed": {"a barrier's change between two metals on one substrate": "an error of 0.44 eV, against a bar of 0.40 and 0.38 for predicting no change", "work of separation": "an error in a change of 1.04 J/m², against a bar of 0.45 and 0.54 for predicting no change"}}, "known_limit": "Against measurements of liquid metals on crystals with a gap, this method's works of separation did worse than predicting no change. They are those of ideal, clean faces, and can be many times the measured ones, above all on diamond, SiC and nitrides.", "warnings": ["Nothing tests how far the two crystals would react in time, or whether this interface could be grown. Other faces, endings or oxygen contents can give very different values."], "caution": "Some of these results are doubtful; see the notes after them.", "substrate": {"formula": "Ba3GeO", "space_group": "Pnma", "lattice_lengths_A": [7.586, 10.701, 7.507], "face": "(010)", "cells_in_the_ending": 1, "outer_planes_before_relaxing": "O, Ba₂ at 0.4 Å, Ba₂Ge₂ at 2.7 Å (the cut goes through a plane of O₂, and leaves it partly filled, with O)", "on_the_relaxed_bare_face": "each element's outermost atom lies at a depth of 0.0 Å for O, 0.1 Å for Ba and 2.3 Å for Ge", "hse06_gap_eV": 0.58, "r2scan_rvv10_gap_without_spin_orbit_coupling_eV": 0.47, "spin_orbit_coupling_included": true, "bare_ionisation_energy_eV": 1.96, "bare_electron_affinity_eV": 1.38}, "film": {"formula": "Ca", "space_group": "Fm-3m", "lattice_lengths_A": [5.555, 5.555, 5.555], "face": "(100)", "cells_in_the_ending": 1, "outer_planes_before_relaxing": "Ca, Ca at 2.8 Å", "note": "The lattice lengths are the unstrained crystal's, and the bare levels the strained film's.", "bare_work_function_eV": 2.84}, "fit": "4 cells of Ca(100) on 1 of Ba₃GeO(010), with [01-1] along [001], in 57.0 Å² and 70 atoms; the film is strained by −3.4% and −4.4% in the plane and +5.9% along its normal", "values": {"electron_barrier_eV": 0.05, "hole_barrier_eV": 0.53, "work_of_separation_J_per_m2": 0.86, "shortest_distance_across_A": 2.25, "interface_dipole_eV": 1.41}, "standard_errors": {}, "definitions": {"electron_barrier_eV": "The substrate's conduction edge less the Fermi level.", "hole_barrier_eV": "The Fermi level less the substrate's valence edge.", "work_of_separation_J_per_m2": "The energy to part the interface into two relaxed slabs, with the film still strained.", "shortest_distance_across_A": "The shortest distance between an atom of the substrate and one of the film.", "interface_dipole_eV": "How far joining raises the film's levels against the substrate's, from where a common vacuum level puts them."}, "search": ["the learned potential PET-MAD, with D3's dispersion, relaxed 32 placings, and has a work of separation of 0.83 J/m² for this one", "Ba₃GeO ends, before relaxing and in one cell of its face, in O, Ba₂ at 0.4 Å, Ba₂Ge₂ at 2.7 Å (the cut goes through a plane of O₂, and leaves it partly filled, with O)"], "other_endings": [], "bonding": "shortest distance across 2.25 Å (Ca–O, the film's atom first); contacts within 1.17 times their covalent radii and 0.7 Å of both atoms' shortest: Ca–O 3.5 per nm² at 2.25–2.28 Å, Ca–Ba 7.0 per nm² at 4.00–4.12 Å", "structure": {"cell_A": [[7.507, 0.0, 0.0], [0.0, 7.586, 0.0], [0.0, 0.0, 53.76]], "symbols": "O Ba Ba Ba Ba Ge Ge Ba Ba O O Ba Ba Ba Ba Ge Ge Ba Ba O O Ba Ba Ba Ba Ge Ge Ba Ba O O Ba Ba Ba Ba Ge Ge Ba Ba O O Ba Ba Ba Ba Ge Ge Ba Ba O Ca Ca Ca Ca Ca Ca Ca Ca Ca Ca Ca Ca Ca Ca Ca Ca Ca Ca Ca Ca", "substrate_atoms": 50, "positions_from_the_learned_potential_A": [[4.15, 3.68, 6.8], [5.69, 5.38, 6.97], [5.2, 1.67, 6.86], [0.66, 0.15, 9.12], [2.91, 3.92, 8.94], [7.21, 3.42, 9.1], [3.86, 7.31, 9.19], [5.33, 1.65, 11.35], [5.84, 5.4, 11.33], [0.06, 7.57, 11.68], [3.68, 3.78, 11.77], [2.14, 5.96, 12.17], [1.61, 2.16, 12.17], [6.97, 7.48, 14.44], [4.3, 3.69, 14.44], [0.07, 4.03, 14.44], [3.68, 0.24, 14.44], [1.61, 2.16, 16.72], [2.14, 5.96, 16.72], [3.75, 3.79, 17.12], [0.0, 0.0, 17.12], [5.9, 5.42, 17.52], [5.36, 1.63, 17.52], [0.54, 0.11, 19.79], [3.21, 3.9, 19.79], [7.44, 3.56, 19.79], [3.82, 7.35, 19.79], [5.36, 1.63, 22.07], [5.9, 5.42, 22.07], [0.0, 0.0, 22.47], [3.75, 3.79, 22.47], [2.14, 5.96, 22.87], [1.61, 2.16, 22.87], [6.97, 7.48, 25.14], [4.3, 3.69, 25.14], [0.07, 4.03, 25.14], [3.68, 0.24, 25.14], [1.61, 2.16, 27.42], [2.14, 5.96, 27.42], [3.7, 3.8, 27.87], [0.02, 0.01, 27.93], [5.91, 5.45, 28.26], [5.42, 1.69, 28.21], [0.63, 0.07, 30.69], [2.98, 3.91, 30.43], [7.25, 3.62, 30.73], [3.78, 7.37, 30.24], [4.99, 1.76, 32.56], [5.19, 5.58, 32.61], [3.48, 3.72, 33.32], [7.39, 3.7, 46.96], [1.76, 1.81, 44.14], [7.39, 3.7, 41.24], [1.74, 1.86, 38.3], [1.25, 3.68, 33.67], [3.63, 3.7, 46.96], [5.51, 1.81, 44.14], [3.64, 3.7, 41.24], [5.53, 1.8, 38.44], [4.08, 3.68, 35.53], [7.39, 7.49, 46.96], [1.76, 5.6, 44.14], [7.39, 7.5, 41.24], [1.73, 5.54, 38.29], [7.32, 7.55, 35.52], [3.63, 7.49, 46.96], [5.51, 5.6, 44.14], [3.64, 7.5, 41.24], [5.53, 5.61, 38.42], [3.5, 7.48, 35.75]], "relaxed_positions_A": [[4.15, 3.68, 6.8], [5.69, 5.38, 6.97], [5.2, 1.67, 6.86], [0.66, 0.15, 9.12], [2.91, 3.92, 8.94], [7.21, 3.42, 9.1], [3.86, 7.31, 9.19], [5.33, 1.65, 11.35], [5.84, 5.4, 11.33], [0.06, 7.57, 11.68], [3.68, 3.78, 11.77], [2.14, 5.96, 12.17], [1.61, 2.16, 12.17], [6.97, 7.48, 14.44], [4.3, 3.69, 14.44], [0.07, 4.03, 14.44], [3.68, 0.24, 14.44], [1.61, 2.16, 16.72], [2.14, 5.96, 16.72], [3.75, 3.79, 17.12], [0.0, 0.0, 17.12], [5.9, 5.42, 17.52], [5.36, 1.63, 17.52], [0.54, 0.11, 19.79], [3.21, 3.9, 19.79], [7.44, 3.56, 19.79], [3.82, 7.35, 19.79], [5.36, 1.63, 22.07], [5.9, 5.42, 22.07], [0.0, 0.0, 22.47], [3.75, 3.79, 22.47], [2.14, 5.96, 22.87], [1.61, 2.16, 22.87], [6.97, 7.48, 25.14], [4.3, 3.69, 25.14], [0.07, 4.03, 25.14], [3.68, 0.24, 25.14], [1.61, 2.16, 27.42], [2.14, 5.96, 27.42], [3.69, 3.8, 27.86], [0.02, 0.01, 27.91], [5.89, 5.47, 28.25], [5.44, 1.71, 28.22], [0.65, 0.08, 30.69], [2.98, 3.9, 30.45], [7.26, 3.62, 30.68], [3.78, 7.38, 30.24], [5.04, 1.75, 32.55], [5.23, 5.59, 32.59], [3.48, 3.71, 33.3], [7.39, 3.7, 46.96], [1.76, 1.8, 44.15], [7.39, 3.7, 41.25], [1.75, 1.85, 38.31], [1.27, 3.68, 33.73], [3.63, 3.7, 46.96], [5.51, 1.8, 44.15], [3.64, 3.7, 41.25], [5.52, 1.79, 38.45], [4.13, 3.69, 35.48], [7.39, 7.49, 46.96], [1.76, 5.6, 44.15], [7.39, 7.49, 41.25], [1.74, 5.54, 38.3], [7.29, 7.54, 35.5], [3.63, 7.49, 46.96], [5.51, 5.6, 44.15], [3.64, 7.49, 41.25], [5.52, 5.61, 38.43], [3.47, 7.48, 35.72]], "largest_force_eV_per_A": 0.033}, "notes_on_the_results": {"warnings": ["The slab of Ba₃GeO carries a field, by which its levels are put 0.22 eV lower at the interface than in its middle. The values are less sure for that.", "Ba₃GeO's bare levels, and so the dipole, are those of its partly filled plane, and may be far from a real surface's. So may the line-up, where the crystals hardly bond.", "The joined cell has rearranged, moving an atom of Ca in Ca by 2.1 Å, and another search could end elsewhere."]}, "run_times": ["structure search with the learned potential PET-MAD and D3 (70 atoms): 129 s on 16 vCPUs (AMD EPYC).", "r²SCAN+rVV10 potentials and edges of a bulk crystal in our DFT code (20 atoms): 20 s on 16 vCPUs (Intel Xeon).", "HSE06 band edges of a bulk crystal in our DFT code (20 atoms): 7 s on 60 vCPUs (AMD EPYC).", "r²SCAN+rVV10 relaxation of a slab in our DFT code (70 atoms): 436 s on 16 vCPUs (AMD EPYC).", "r²SCAN+rVV10 single point of a slab in our DFT code, 2 runs (50 to 70 atoms): 183 to 463 s each on 16 vCPUs (AMD EPYC).", "r²SCAN+rVV10 relaxation of a slab in our DFT code, 2 runs (20 to 50 atoms): 30 to 55 s each on 16 vCPUs (AMD EPYC).", "r²SCAN+rVV10 single point of a slab in our DFT code (20 atoms): 13 s on 16 vCPUs (AMD EPYC)."]}